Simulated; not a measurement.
{"material": "Pca2₁ HfO₂(110) on Fmmm Cs₂P₃(100)", "family": "junctions of semiconductors and insulators", "design": {"substrate": "Cs2P3", "film": "HfO2 Pca2_1", "fit": 1}, "method": "One abrupt interface between two stoichiometric slabs in vacuum, at 0 K, with the film strained to the substrate. Indices are on the axes of each space group's standard setting. Each crystal was relaxed beforehand in r²SCAN+rVV10 in VASP. The learned potential PET-MAD ranked its faces and endings, and with D3 chose the arrangement, and but for magnetic metals and some other magnets set the film's thinning and inner displacements and each slab's far face, which DFT holds as they are. r²SCAN+rVV10 in our DFT code (PAW, 480 eV, dipole correction) relaxed up to 6 Å on each side of the interface, and the same atoms of each slab alone, for up to three pairs of endings. The values are those of the pair with the highest work of separation less the cost of its two cuts, which is the potential's less what the bare slabs gain in DFT. Band edges are those of the unstrained bulk crystals in HSE06, plus any spin–orbit shift from r²SCAN in VASP, lined up by the atoms' potentials in each slab's middle, and followed to the interface along any field there.", "check_against_measurements": {"summary": "The valence offsets were compared with published measurements on 103 pairs, whatever face was measured, and the conduction offsets on 40, many of them derived from measured gaps. They were 0.91 and 0.93 eV off (root mean square). Half of the valence offsets were within 0.38 eV, but 19 missed by over 1 eV, and the worst by 3.9 eV. Sorted afterwards, those with a face that is said to be made neutral by a partly filled plane, or with a warning of a field, did no better than predicting no change, and those with a gap of over 6 eV were about 1.2 eV off. The work and the dipole are unchecked. About a fifth of the library was added after this comparison: most of its magnets, ordered alloys and semimetals, every crystal of over 24 atoms, and those with Pr, Nd or a noble gas.", "properties": {"valence offset": {"bar": "missed, with a mean error in a change of 0.92 eV, against a bar of 0.35 and 1.76 for predicting no change", "least_change_taken_as_resolved": "0.95 eV"}, "conduction offset": {"bar": "missed, with a mean error in a change of 0.70 eV, against a bar of 0.35 and 1.42 for predicting no change", "least_change_taken_as_resolved": "0.95 eV"}}}, "known_limit": "Our DFT code often warns that a k-mesh, which is shifted off Γ, lacks the crystal's symmetry. For 107 bulk crystals with that warning, the HSE06 gaps were within 0.1 eV of VASP's. Its effect on the slabs is untested.", "warnings": ["Nothing tests how far the two crystals would react in time, or whether this interface could be grown. Other faces, endings or oxygen contents can give very different values."], "caution": "Some of these results are doubtful; see the notes after them.", "substrate": {"formula": "Cs2P3", "space_group": "Fmmm", "lattice_lengths_A": [9.42, 9.976, 14.971], "face": "(100)", "cells_in_the_ending": 1, "outer_planes_before_relaxing": "Cs, P₂ at 0.5 Å, Cs₂P₂ at 2.4 Å (the cut goes through a plane of Cs₂, and leaves it partly filled, with Cs)", "on_the_relaxed_bare_face": "each element's outermost atom lies at a depth of 0.0 Å for Cs and 0.4 Å for P", "hse06_gap_eV": 1.39, "r2scan_rvv10_gap_without_spin_orbit_coupling_eV": 1.02, "spin_orbit_coupling_included": true, "bare_ionisation_energy_eV": 2.78, "bare_electron_affinity_eV": 1.39}, "film": {"formula": "HfO2", "space_group": "Pca2_1", "lattice_lengths_A": [5.223, 5.015, 5.037], "face": "(110)", "cells_in_the_ending": 1, "outer_planes_before_relaxing": "HfO₃, Hf at 0.4 Å, O at 0.9 Å, O at 1.3 Å", "on_the_relaxed_bare_face": "each element's outermost atom lies at a depth of 0.0 Å for O and 0.4 Å for Hf", "note": "The lattice lengths are the unstrained crystal's, and the bare levels the strained film's.", "hse06_gap_eV": 6.04, "r2scan_rvv10_gap_without_spin_orbit_coupling_eV": 4.95, "spin_orbit_coupling_included": true, "bare_ionisation_energy_eV": 7.06, "bare_electron_affinity_eV": 1.02}, "fit": "2 cells of HfO₂(110) on 1 of Cs₂P₃(100), with [1-11] along [01-1], in 74.7 Å² and 170 atoms; the film is strained by +3.4% and −1.0% in the plane and −0.6% along its normal", "values": {"valence_offset_eV": -3.26, "conduction_offset_eV": 1.39, "work_of_separation_J_per_m2": 0.72, "shortest_distance_across_A": 2.75, "interface_dipole_eV": 1.02, "alignment": "straddling (type I), with the lower conduction edge in Cs₂P₃ and the higher valence edge in Cs₂P₃"}, "standard_errors": {}, "definitions": {"valence_offset_eV": "The film's valence edge less the substrate's.", "conduction_offset_eV": "The film's conduction edge less the substrate's.", "work_of_separation_J_per_m2": "The energy to part the interface into two relaxed slabs, with the film still strained.", "shortest_distance_across_A": "The shortest distance between an atom of the substrate and one of the film.", "interface_dipole_eV": "How far joining raises the film's levels against the substrate's, from where a common vacuum level puts them."}, "search": ["the learned potential PET-MAD, with D3's dispersion, relaxed 32 placings of 2 pairs of endings, and has a work of separation of 0.86 J/m² for this one", "Cs₂P₃ ends, before relaxing and in one cell of its face, in Cs, P₂ at 0.5 Å, Cs₂P₂ at 2.4 Å (the cut goes through a plane of Cs₂, and leaves it partly filled, with Cs)", "HfO₂ ends, before relaxing and in one cell of its face, in HfO₃, Hf at 0.4 Å, O at 0.9 Å, O at 1.3 Å"], "other_endings": ["in the same DFT with HfO₂ ending in O, Hf₂O at 0.6 Å, O₂ at 0.9 Å, HfO₃ at 2.4 Å, which ranks 0.16 J/m² behind: valence offset −4.05 eV, conduction offset +0.60 eV, dipole +0.41 eV and work of separation 0.76 J/m², with a bare ionisation energy of 7.23 eV for HfO₂ and Hf–P nearest across (its joined cell's furthest atom, of Cs, moved 3.57 Å; less sure, for a rearranged joined cell and the start of a reaction or of mixing)"], "bonding": "shortest distance across 2.75 Å (Hf–P, the film's atom first); contacts within 1.17 times their covalent radii and 0.7 Å of both atoms' shortest: Hf–P 2.7 per nm² at 2.75–2.84 Å, O–Cs 6.7 per nm² at 2.77–3.44 Å", "structure": {"cell_A": [[8.995, 0.0, 0.0], [-3.464, 8.302, 0.0], [0.0, 0.0, 56.0]], "symbols": "Cs P P Cs Cs P P P P Cs Cs P P Cs Cs P P P P Cs Cs P P Cs Cs P P P P Cs Cs P P Cs Cs P P P P Cs Cs P P Cs Cs P P P P Cs O O O Hf Hf O O Hf Hf O O O O O O Hf Hf O O Hf Hf O O O O O O Hf Hf O O Hf Hf O O O O O O Hf Hf O O Hf Hf O O O O O O Hf Hf O O Hf Hf O O O O O O Hf Hf O O Hf Hf O O O O O O Hf Hf O O Hf Hf O O O O O O Hf Hf O O Hf Hf O O O O O O Hf Hf O O Hf Hf O O O O O O Hf Hf O O Hf Hf O O O", "substrate_atoms": 50, "positions_from_the_learned_potential_A": [[4.5, 0.01, 7.2], [3.56, 3.46, 7.67], [1.96, 4.85, 7.67], [4.59, 6.3, 9.54], [0.94, 2.0, 9.52], [1.1, 5.52, 9.52], [4.41, 2.79, 9.52], [1.89, 4.79, 11.38], [3.63, 3.51, 11.38], [-1.73, 4.15, 11.88], [4.5, 0.0, 11.93], [-2.55, 7.74, 12.32], [8.08, 0.56, 12.32], [1.59, 2.39, 14.18], [3.94, 5.91, 14.18], [7.2, 1.2, 14.18], [-1.67, 7.11, 14.18], [8.1, 0.59, 16.03], [-2.57, 7.71, 16.03], [1.03, 8.3, 16.54], [-1.73, 4.15, 16.54], [3.66, 3.56, 17.04], [1.87, 4.74, 17.04], [4.36, 6.54, 18.89], [1.17, 1.76, 18.89], [0.97, 5.35, 18.89], [4.56, 2.95, 18.89], [1.87, 4.74, 20.74], [3.66, 3.56, 20.74], [-1.73, 4.15, 21.25], [1.03, 8.3, 21.25], [-2.57, 7.71, 21.75], [8.1, 0.59, 21.75], [1.59, 2.39, 23.6], [3.94, 5.91, 23.6], [7.2, 1.2, 23.6], [-1.67, 7.11, 23.6], [8.1, 0.59, 25.45], [-2.57, 7.71, 25.45], [1.08, 8.24, 25.9], [7.22, 4.16, 25.92], [3.56, 3.52, 26.34], [1.81, 4.72, 26.42], [6.61, 5.28, 29.94], [1.12, 1.68, 28.42], [0.95, 5.16, 28.32], [4.6, 3.0, 28.11], [2.29, 5.0, 29.99], [3.63, 3.33, 29.99], [4.99, 0.08, 29.89], [2.28, 0.53, 48.8], [0.04, 5.46, 48.8], [-2.55, 6.62, 48.56], [1.58, 2.39, 48.35], [4.49, 0.6, 48.34], [-0.47, 2.86, 48.26], [8.44, 0.0, 47.51], [-1.89, 7.77, 47.04], [7.28, 1.63, 47.07], [0.21, 7.83, 46.75], [1.5, 1.57, 46.6], [-1.11, 5.7, 46.6], [-0.75, 2.49, 45.27], [-2.82, 7.5, 45.22], [6.97, 0.33, 45.08], [4.71, 0.31, 44.93], [1.48, 2.54, 44.79], [2.79, 0.78, 44.37], [-0.78, 6.16, 43.88], [7.53, 1.49, 43.41], [-1.93, 7.76, 43.29], [0.64, 1.55, 43.17], [1.34, 7.72, 43.05], [4.93, 7.7, 43.02], [2.48, 0.34, 41.64], [0.43, 5.33, 41.6], [-2.24, 6.47, 41.49], [1.71, 2.34, 41.36], [4.74, 0.34, 41.25], [-0.2, 2.78, 40.77], [5.22, 8.15, 40.29], [-1.69, 7.63, 39.82], [7.54, 1.45, 39.7], [0.42, 7.69, 39.58], [1.81, 1.41, 39.46], [-0.83, 5.54, 39.43], [-0.5, 2.33, 38.04], [-2.56, 7.32, 38.01], [7.23, 0.16, 37.89], [4.96, 0.18, 37.77], [1.75, 2.34, 37.65], [3.04, 0.62, 37.19], [-0.52, 5.99, 36.69], [7.83, 1.32, 36.29], [-1.7, 7.6, 36.16], [0.91, 1.38, 35.97], [1.6, 7.54, 35.83], [5.17, 7.55, 35.8], [2.76, 0.16, 34.49], [6.93, 0.95, 34.49], [-2.05, 6.34, 34.37], [2.01, 2.19, 34.03], [4.98, 0.2, 34.04], [0.07, 2.65, 33.54], [5.43, 7.94, 32.8], [-1.37, 7.52, 32.8], [7.71, 1.36, 32.78], [0.68, 7.51, 32.48], [2.09, 1.13, 32.25], [-0.65, 5.52, 32.25], [5.04, 4.68, 48.8], [6.27, 1.31, 48.8], [3.68, 2.47, 48.56], [4.34, 6.54, 48.35], [-1.74, 4.75, 48.34], [2.3, 7.01, 48.26], [2.21, 4.15, 47.51], [4.34, 3.62, 47.04], [1.05, 5.78, 47.07], [6.44, 3.68, 46.75], [4.26, 5.72, 46.6], [5.11, 1.55, 46.6], [2.02, 6.64, 45.27], [3.41, 3.35, 45.22], [0.74, 4.48, 45.08], [-1.52, 4.47, 44.93], [4.25, 6.69, 44.79], [5.55, 4.93, 44.37], [5.45, 2.01, 43.88], [1.3, 5.64, 43.41], [4.3, 3.61, 43.29], [3.41, 5.7, 43.17], [-1.43, 3.57, 43.05], [2.16, 3.55, 43.02], [5.25, 4.49, 41.64], [6.66, 1.18, 41.6], [3.99, 2.32, 41.49], [4.48, 6.49, 41.36], [-1.49, 4.5, 41.25], [2.57, 6.93, 40.77], [2.46, 4.0, 40.29], [4.54, 3.48, 39.82], [1.31, 5.6, 39.7], [6.65, 3.54, 39.58], [4.58, 5.56, 39.46], [5.4, 1.39, 39.43], [2.26, 6.48, 38.04], [3.67, 3.17, 38.01], [1.0, 4.31, 37.89], [-1.27, 4.33, 37.77], [4.52, 6.49, 37.65], [5.8, 4.77, 37.18], [5.7, 1.83, 36.68], [1.58, 5.46, 36.25], [4.54, 3.44, 36.13], [3.67, 5.54, 35.96], [-1.18, 3.4, 35.83], [2.42, 3.38, 35.8], [5.51, 4.29, 34.46], [0.67, 5.14, 34.43], [4.24, 2.16, 34.27], [4.74, 6.29, 34.06], [-1.28, 4.39, 34.03], [2.82, 6.76, 33.48], [2.7, 3.85, 32.95], [4.86, 3.36, 32.66], [1.44, 5.51, 32.63], [6.93, 3.33, 32.47], [4.96, 5.31, 32.28], [5.74, 1.25, 32.25]], "relaxed_positions_A": [[4.5, 0.01, 7.2], [3.56, 3.46, 7.67], [1.96, 4.85, 7.67], [4.59, 6.3, 9.54], [0.94, 2.0, 9.52], [1.1, 5.52, 9.52], [4.41, 2.79, 9.52], [1.89, 4.79, 11.38], [3.63, 3.51, 11.38], [-1.73, 4.15, 11.88], [4.5, 0.0, 11.93], [-2.55, 7.74, 12.32], [8.08, 0.56, 12.32], [1.59, 2.39, 14.18], [3.94, 5.91, 14.18], [7.2, 1.2, 14.18], [-1.67, 7.11, 14.18], [8.1, 0.59, 16.03], [-2.57, 7.71, 16.03], [1.03, 8.3, 16.54], [-1.73, 4.15, 16.54], [3.66, 3.56, 17.04], [1.87, 4.74, 17.04], [4.36, 6.54, 18.89], [1.17, 1.76, 18.89], [0.97, 5.35, 18.89], [4.56, 2.95, 18.89], [1.87, 4.74, 20.74], [3.66, 3.56, 20.74], [-1.73, 4.15, 21.25], [1.03, 8.3, 21.25], [-2.57, 7.71, 21.75], [8.1, 0.59, 21.75], [1.59, 2.39, 23.6], [3.94, 5.91, 23.6], [7.2, 1.2, 23.6], [-1.67, 7.11, 23.6], [8.1, 0.59, 25.47], [-2.57, 7.71, 25.47], [1.07, 8.24, 25.85], [7.23, 4.15, 25.88], [3.54, 3.51, 26.41], [1.83, 4.76, 26.48], [6.44, 5.46, 29.82], [1.13, 1.7, 28.38], [0.89, 5.11, 28.38], [4.64, 3.01, 28.15], [2.31, 4.99, 30.02], [3.61, 3.24, 30.04], [5.03, 0.04, 29.79], [2.27, 0.52, 48.77], [0.04, 5.45, 48.77], [-2.55, 6.61, 48.53], [1.58, 2.39, 48.32], [4.49, 0.59, 48.3], [-0.47, 2.85, 48.23], [8.44, -0.0, 47.48], [-1.9, 7.76, 47.01], [7.28, 1.62, 47.04], [0.21, 7.82, 46.71], [1.5, 1.57, 46.56], [-1.12, 5.69, 46.57], [-0.75, 2.48, 45.24], [-2.82, 7.49, 45.19], [6.96, 0.32, 45.04], [4.71, 0.31, 44.9], [1.48, 2.54, 44.76], [2.78, 0.77, 44.34], [-0.79, 6.15, 43.85], [7.52, 1.48, 43.38], [-1.93, 7.75, 43.26], [0.64, 1.54, 43.14], [1.34, 7.71, 43.02], [4.93, 7.69, 42.99], [2.48, 0.33, 41.61], [0.42, 5.33, 41.57], [-2.25, 6.46, 41.45], [1.71, 2.33, 41.33], [4.74, 0.34, 41.22], [-0.2, 2.77, 40.74], [5.22, 8.14, 40.26], [-1.69, 7.62, 39.78], [7.54, 1.44, 39.67], [0.42, 7.68, 39.55], [1.81, 1.4, 39.43], [-0.83, 5.53, 39.4], [-0.51, 2.32, 38.01], [-2.57, 7.32, 37.98], [7.23, 0.15, 37.86], [4.95, 0.17, 37.74], [1.75, 2.33, 37.62], [3.05, 0.62, 37.17], [-0.51, 6.0, 36.69], [7.83, 1.31, 36.25], [-1.7, 7.59, 36.12], [0.9, 1.37, 35.96], [1.62, 7.54, 35.8], [5.16, 7.54, 35.78], [2.77, 0.16, 34.47], [6.95, 0.96, 34.45], [-2.03, 6.33, 34.37], [2.02, 2.2, 33.98], [5.0, 0.19, 33.98], [0.07, 2.65, 33.51], [5.44, 7.93, 32.81], [-1.37, 7.51, 32.79], [7.73, 1.35, 32.73], [0.67, 7.49, 32.45], [2.07, 1.12, 32.23], [-0.67, 5.51, 32.24], [5.04, 4.68, 48.77], [6.27, 1.3, 48.77], [3.68, 2.46, 48.53], [4.34, 6.54, 48.32], [-1.74, 4.75, 48.3], [2.29, 7.0, 48.23], [2.21, 4.15, 47.48], [4.33, 3.61, 47.01], [1.05, 5.77, 47.04], [6.43, 3.67, 46.71], [4.26, 5.72, 46.56], [5.11, 1.54, 46.57], [2.01, 6.63, 45.24], [3.4, 3.34, 45.19], [0.73, 4.47, 45.04], [-1.52, 4.46, 44.9], [4.24, 6.69, 44.76], [5.55, 4.93, 44.34], [5.44, 2.0, 43.85], [1.29, 5.63, 43.38], [4.3, 3.6, 43.26], [3.41, 5.69, 43.14], [-1.43, 3.56, 43.02], [2.16, 3.54, 42.99], [5.25, 4.48, 41.61], [6.65, 1.18, 41.57], [3.98, 2.31, 41.45], [4.48, 6.48, 41.33], [-1.49, 4.49, 41.22], [2.56, 6.92, 40.74], [2.46, 3.99, 40.26], [4.53, 3.47, 39.78], [1.31, 5.59, 39.67], [6.65, 3.53, 39.55], [4.58, 5.55, 39.43], [5.4, 1.38, 39.4], [2.26, 6.47, 38.01], [3.66, 3.17, 37.98], [1.0, 4.3, 37.86], [-1.28, 4.32, 37.74], [4.51, 6.48, 37.62], [5.8, 4.77, 37.16], [5.7, 1.83, 36.67], [1.57, 5.46, 36.2], [4.54, 3.42, 36.08], [3.66, 5.52, 35.94], [-1.17, 3.4, 35.82], [2.43, 3.36, 35.77], [5.5, 4.29, 34.45], [0.67, 5.12, 34.41], [4.26, 2.15, 34.23], [4.73, 6.28, 34.03], [-1.29, 4.37, 33.99], [2.81, 6.73, 33.46], [2.72, 3.85, 32.95], [4.85, 3.35, 32.59], [1.43, 5.5, 32.58], [6.92, 3.31, 32.45], [4.99, 5.31, 32.27], [5.78, 1.19, 32.19]], "largest_force_eV_per_A": 0.074}, "notes_on_the_results": {"warnings": ["Cs₂P₃'s bare levels, and so the dipole, are those of its partly filled plane, and may be far from a real surface's. So may the line-up, where the crystals hardly bond.", "The joined cell has rearranged, moving an atom of Cs in Cs₂P₃ by 2.8 Å, and another search could end elsewhere.", "The crystals have begun to react or mix, and the values include that. These atoms have lost at least half of their shortest bonds to their own crystal, and are bonded to the other: 1 Cs of Cs₂P₃ (from P to O)."]}, "run_times": ["structure search with the learned potential PET-MAD and D3 (170 atoms): 562 s on 16 vCPUs (AMD EPYC).", "r²SCAN+rVV10 potentials and edges of a bulk crystal in our DFT code, 2 runs (10 to 12 atoms): 7 to 10 s each on 16 vCPUs (AMD EPYC, Intel Xeon).", "HSE06 band edges of a bulk crystal in our DFT code, 2 runs (10 to 12 atoms): 11 to 12 s each on 16 vCPUs (AMD EPYC, Intel Xeon).", "r²SCAN+rVV10 relaxation of a slab in our DFT code, 5 runs (50 to 170 atoms): 60 to 978 s each on 16 vCPUs (AMD EPYC, Intel Xeon).", "r²SCAN+rVV10 single point of a slab in our DFT code, 5 runs (50 to 170 atoms): 69 to 445 s each on 16 vCPUs (AMD EPYC, Intel Xeon)."]}